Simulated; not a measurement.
{"formula": "Ag2V2O7", "space_group": "Fdd2", "property": "effective masses", "method": {"name": "r²SCAN without spin–orbit coupling or phonons, as the bare bands' conductivity masses, averaged over each edge's carriers at 300 K", "program": "The DFT code and BoltzTraP2 26.3.1"}, "notes": ["A carrier's mass is the harmonic mean over directions.", "The distance to the next band is the least at one k-point, among the states within 0.1 eV of the edge.", "The moments are held in their order, which a real crystal may have lost at 300 K. Another order, even of nearly the same energy, can halve or double a heavy mass.", "Coordinates of k are in the reciprocal axes of the conventional cell.", "The remaining notes are on the crystal's structure and ground state.", "r²SCAN can choose the wrong magnetic order, or give one to a crystal that really has none."], "caution": "Some of these results are doubtful; see the notes after them.", "values": {"electron_mass_mₑ": 11, "electron_masses_by_direction_mₑ": {"along b": 6.9, "along c": 11, "along a": 34}, "electron_density_of_states_mass_mₑ": 14, "effective_density_of_conduction_states_at_300_K_per_cm3": 1.4e+21, "conduction_bottom_at": "near k = (0.02, 0.15, 0.78)", "distance_to_the_next_conduction_band_of_its_spin_eV": 0.0, "hole_mass_mₑ": 8.8, "hole_masses_by_direction_mₑ": {"along b": 6.6, "along c": 6.9, "along a": 23}, "hole_density_of_states_mass_mₑ": 11, "effective_density_of_valence_states_at_300_K_per_cm3": 8.9e+20, "valence_top_at": "near k = (0, 0, 0.49)", "distance_to_the_next_valence_band_of_its_spin_eV": 0.0}, "structure": {"cell": {"a": 8.463, "b": 22.087, "c": 6.755}, "sites": [["Ag", "16b", 0.0976, 0.0774, 0], ["V", "16b", 0.1024, 0.3008, 0.7327], ["O", "8a", 0, 0, 0.4033], ["O", "16b", 0.0623, 0.2386, 0.2782], ["O", "16b", 0.0732, 0.3518, 0.537], ["O", "16b", 0.0822, 0.0853, 0.6882]], "relaxed_in": "r²SCAN", "starting_structure": "a guess, made by putting other elements into another crystal's structure, and relaxing or resizing it with learned potentials"}, "ground_state": {"method": "r²SCAN", "program": "dft", "energy_above_hull_meV_per_atom": 63, "magnetic_order": "antiferromagnetic"}, "notes_on_the_results": {"notes": ["HSE06 puts the conduction bottom at Γ, so the electrons' masses may differ from these.", "The gap of these bands, 0.61 eV, is well under HSE06's, 1.90, so their edges may be other states than the real ones, or have other shapes.", "The remaining notes are on the crystal's structure and ground state.", "Another structure of this formula, one built by analogy with a form of Cu₂V₂O₇, in space group C2/c, lies 9 meV per atom below the crystal.", "Without a U, the gap in r²SCAN of a compound with moments on an open d shell can be several times too narrow."], "on_the_method": {"known_error": "We have no test on magnets or on bands as narrow as its electrons' and holes', whose masses depend strongly on the functional, and whose real carriers often hop as small polarons."}}, "run_times": {"this_property": ["r²SCAN single point with band energies, 7 runs (22 atoms, 135 k-points, spin-polarised): from 45 s (bands at 50 k-points) to 4.0 min (bands at 260 k-points) on 16 vCPUs, summing to 16 min.", "BoltzTraP2, band interpolation and Boltzmann transport (22 atoms, 8 bands, 649 irreducible k-points): 21 s on 4 vCPUs (AMD EPYC).", "Together these used 4.3 vCPU-hours."]}}